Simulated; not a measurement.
{"material": "amorphous Al₅₇Si₄₃ oxynitride with 39% N", "family": "silicate, aluminate and oxynitride glasses", "design": {"Al": 57, "Mg": 0, "Sr": 0, "La": 0, "Y": 0, "Sc": 0, "Ta": 0, "Ti": 0, "nitrogen": 39}, "nominal_atomic_percent": {"Al": 23.41, "Si": 17.66, "O": 35.95, "N": 22.98}, "method": "One small cell of this glass, which a learned potential quenched from the melt. r²SCAN in the DFT code relaxed the atoms without spin, in a cell whose volume the potential had set, and HSE06 was run on the result. A gap lies between a cell's highest filled and lowest empty levels at Γ, so tail and defect states count. The formation energy is from the elements' crystals and O₂ and N₂ molecules, with no correction. The quench is many orders of magnitude faster than any real melt's, and the glass has no hydrogen or pores, so a deposited film may be denser or lighter. This composition may crystallise, unmix or lose nitrogen when it is really melted.", "check_against_measurements": "None of these values has been checked against measurements.", "atoms_in_the_cell": {"Al": 20, "N": 18, "O": 29, "Si": 13}, "shows_crystalline_order": false, "formation_energy_ev_per_atom": -2.265, "r2scan_gap_ev": 3.4, "hse06_gap_ev": 4.33, "relaxation": {"converged": true, "steps": 5, "energy_change_ev": -0.1, "largest_force_left_ev_per_angstrom": 0.051}, "structure_from_the_learned_potential": {"cubic_cell_side_angstrom": 9.762, "positions_angstrom": {"Al": [[9.58, 3.886, 7.031], [5.596, 1.445, 3.678], [8.861, 9.007, 9.592], [2.879, 6.47, 0.711], [9.531, 4.841, 4.354], [4.696, 4.013, 2.759], [5.996, 7.972, 8.607], [3.195, 8.373, 7.629], [8.068, 6.342, 9.261], [7.342, 5.066, 6.558], [8.415, 1.784, 1.871], [0.777, 7.845, 4.885], [4.51, 6.363, 6.141], [4.491, 3.653, 5.781], [9.458, 7.144, 2.339], [0.566, 0.493, 6.853], [8.453, 9.747, 4.284], [3.871, 9.344, 0.476], [6.492, 9.446, 1.703], [5.043, 2.174, 0.414]], "N": [[2.011, 2.54, 9.127], [5.006, 3.04, 4.19], [8.926, 2.568, 0.199], [4.999, 8.16, 7.092], [4.784, 0.259, 4.895], [8.36, 4.759, 8.136], [0.851, 6.102, 5.054], [7.832, 8.17, 8.296], [5.526, 4.887, 6.878], [2.355, 8.618, 4.438], [6.146, 3.412, 9.313], [4.166, 0.975, 9.115], [5.87, 5.349, 2.529], [5.275, 7.182, 4.715], [3.859, 7.067, 2.253], [2.463, 0.27, 6.9], [3.785, 5.091, 9.222], [8.68, 5.684, 3.057]], "O": [[2.374, 1.526, 4.401], [7.902, 5.024, 0.73], [3.777, 2.629, 6.943], [7.832, 6.643, 6.095], [7.277, 0.816, 3.361], [8.481, 4.076, 5.629], [7.496, 3.197, 2.416], [8.981, 7.427, 0.637], [3.008, 7.993, 9.36], [6.542, 8.016, 2.643], [3.836, 3.253, 1.35], [6.212, 6.245, 9.024], [7.287, 9.104, 5.657], [3.398, 5.024, 5.397], [1.397, 4.532, 7.138], [0.748, 3.439, 4.13], [9.7, 0.963, 5.165], [3.022, 9.591, 1.964], [8.002, 0.219, 0.985], [0.347, 0.276, 8.821], [9.74, 8.56, 6.423], [1.417, 7.444, 2.05], [5.57, 8.759, 0.324], [5.461, 1.169, 1.84], [0.121, 1.3, 2.709], [1.768, 5.034, 0.88], [0.045, 2.164, 7.412], [2.777, 6.852, 6.837], [9.291, 8.341, 3.702]], "Si": [[3.133, 1.641, 8.002], [3.08, 0.247, 5.115], [0.411, 1.963, 9.056], [2.001, 5.575, 6.093], [8.172, 8.062, 6.664], [5.337, 4.829, 8.654], [5.395, 6.916, 3.024], [5.568, 8.65, 5.5], [2.732, 3.94, 0.177], [0.839, 1.871, 4.026], [7.473, 4.824, 2.333], [7.826, 3.734, 9.438], [2.682, 8.223, 2.781]]}}, "structure_relaxed_by_dft": {"cubic_cell_side_angstrom": 9.762, "positions_angstrom": {"Al": [[9.593, 3.894, 7.012], [5.587, 1.455, 3.685], [8.853, 9.005, 9.605], [2.885, 6.447, 0.717], [9.55, 4.857, 4.333], [4.687, 4.027, 2.749], [5.983, 7.974, 8.625], [3.198, 8.362, 7.629], [8.057, 6.318, 9.268], [7.342, 5.056, 6.541], [8.427, 1.804, 1.883], [0.786, 7.853, 4.879], [4.521, 6.357, 6.145], [4.484, 3.644, 5.776], [9.464, 7.135, 2.342], [0.562, 0.502, 6.846], [8.441, 9.742, 4.305], [3.859, 9.341, 0.479], [6.49, 9.448, 1.714], [5.031, 2.168, 0.418]], "N": [[2.003, 2.555, 9.106], [5.004, 3.053, 4.178], [8.907, 2.558, 0.193], [5.001, 8.147, 7.098], [4.781, 0.255, 4.891], [8.359, 4.746, 8.126], [0.861, 6.115, 5.05], [7.824, 8.171, 8.309], [5.534, 4.879, 6.872], [2.362, 8.619, 4.429], [6.123, 3.416, 9.314], [4.17, 0.967, 9.11], [5.887, 5.342, 2.544], [5.266, 7.18, 4.712], [3.851, 7.039, 2.263], [2.467, 0.271, 6.896], [3.766, 5.098, 9.211], [8.685, 5.686, 3.046]], "O": [[2.385, 1.539, 4.405], [7.907, 5.007, 0.73], [3.785, 2.634, 6.958], [7.835, 6.641, 6.093], [7.277, 0.82, 3.379], [8.501, 4.09, 5.613], [7.526, 3.201, 2.455], [8.973, 7.419, 0.636], [3.003, 7.993, 9.356], [6.534, 8.025, 2.654], [3.825, 3.259, 1.336], [6.204, 6.245, 9.034], [7.275, 9.1, 5.674], [3.409, 5.029, 5.383], [1.415, 4.518, 7.111], [0.778, 3.452, 4.134], [9.707, 0.979, 5.156], [3.043, 9.575, 1.976], [8.007, 0.219, 1.004], [0.335, 0.28, 8.83], [9.718, 8.576, 6.42], [1.412, 7.468, 2.041], [5.558, 8.748, 0.347], [5.466, 1.176, 1.839], [0.147, 1.32, 2.689], [1.764, 5.017, 0.912], [0.026, 2.163, 7.414], [2.786, 6.846, 6.826], [9.288, 8.352, 3.708]], "Si": [[3.146, 1.637, 8.0], [3.077, 0.248, 5.1], [0.407, 1.978, 9.058], [2.013, 5.571, 6.077], [8.158, 8.052, 6.676], [5.322, 4.831, 8.641], [5.394, 6.906, 3.016], [5.551, 8.64, 5.504], [2.721, 3.952, 0.176], [0.856, 1.89, 4.013], [7.483, 4.818, 2.34], [7.806, 3.724, 9.429], [2.692, 8.21, 2.777]]}}, "run_times": ["a learned potential's quench at 7 K/ps in LAMMPS, 4 melts to a run, 4 runs (397 to 402 atoms): 3,713 to 5,318 s each on 4 vCPUs (AMD EPYC).", "a learned potential's quench of 6 small cells in LAMMPS (78 atoms): 305 s on 4 vCPUs (AMD EPYC).", "r²SCAN relaxation, 6 runs (78 to 80 atoms): 10 to 17 s each on 16 vCPUs (AMD EPYC, Intel Xeon).", "r²SCAN single point, 6 runs (78 to 80 atoms): 4 to 7 s each on 16 vCPUs (AMD EPYC, Intel Xeon).", "HSE06 single point, 6 runs (78 to 80 atoms): 10 to 17 s each on 16 vCPUs (AMD EPYC, Intel Xeon)."]}